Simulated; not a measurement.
{"formula": "RbGdBeF6", "space_group": "P2_1/m", "property": "effective masses", "method": {"name": "r²SCAN without spin–orbit coupling or phonons, as the bare bands' conductivity masses, averaged over each edge's carriers at 300 K", "program": "The DFT code and BoltzTraP2 26.3.1"}, "notes": ["A carrier's mass is the harmonic mean over directions.", "The distance to the next band is the least at one k-point, among the states within 0.1 eV of the edge.", "A density-of-states mass is that of one band with both spins which would hold as many carriers.", "Spin–orbit coupling on its heavy atoms can change the masses markedly.", "The moments are held in their order, which a real crystal may have lost at 300 K. Another order, even of nearly the same energy, can halve or double a heavy mass.", "Values are capped at 50 mₑ. A heavier mass is only rough, and the interpolation's noise can make it far too light.", "Coordinates of k are in the reciprocal axes of the conventional cell.", "The remaining notes are on the crystal's structure and ground state.", "The gap of a halide in r²SCAN is typically 25 to 35% too narrow, by our tests.", "r²SCAN can choose the wrong magnetic order, or give one to a crystal that really has none."], "caution": "Some of these results are doubtful; see the notes after them.", "structure": {"cell": {"a": 6.457, "b": 5.927, "c": 7.236, "beta": 113.41}, "sites": [["Rb", "2e", 0.0815, 0.25, 0.218], ["Gd", "2e", 0.3896, 0.25, 0.8195], ["Be", "2e", 0.7673, 0.25, 0.5341], ["F", "2e", 0.5652, 0.25, 0.5949], ["F", "2e", 0.9901, 0.25, 0.7273], ["F", "4f", 0.2372, 0.5391, 0.5945], ["F", "4f", 0.3185, 0.5018, 0.0305]], "relaxed_in": "r²SCAN", "starting_structure": "a guess, made by putting other elements into another crystal's structure, and relaxing or resizing it with learned potentials"}, "values": {"electron_mass_mₑ": "over 50", "electron_masses_by_direction_mₑ": {"along b": "over 50", "at 2° from the normal to the ab plane": "over 50", "at 2° from a": "over 50"}, "electron_density_of_states_mass_mₑ": 50, "effective_density_of_conduction_states_at_300_K_per_cm3": 8.8e+21, "conduction_bottom_at": "zone-boundary point k = (0.5, 0, −0.5)", "distance_to_the_next_conduction_band_of_its_spin_eV": 0.0, "distance_to_the_conduction_bottom_of_the_other_spin_eV": 1.43, "hole_mass_mₑ": 17, "hole_masses_by_direction_mₑ": {"along b": 9.6, "along c": 16, "normal to the bc plane": "over 50"}, "hole_density_of_states_mass_mₑ": 8.8, "effective_density_of_valence_states_at_300_K_per_cm3": 6.6e+20, "valence_top_at": "zone-boundary point k = (0, 0, 0.5)", "distance_to_the_next_valence_band_of_its_spin_eV": 0.0, "distance_to_the_valence_top_of_the_other_spin_eV": 0.29}, "ground_state": {"method": "r²SCAN", "program": "dft", "energy_above_hull_meV_per_atom": 0, "magnetic_order": "ferromagnetic", "kind_of_order_is_decided_in_this_method": false}, "notes_on_the_results": {"notes": ["Electrons, whose edge lies at the zone-boundary point k = (0.5, 0, −0.5): 110 mₑ along b, 2800 at 2° from the normal to the ab plane and 6700 at 2° from a, with a harmonic mean of 310. Their density-of-states mass, that of one band with both spins which would hold as many carriers as all their valleys do, is 49.9 mₑ. At the edge's own wavevector, the next band of its spin lies 0.01 eV higher. Among the states within 0.1 eV of the edge, that vertical distance falls to zero. The other spin's edge lies about 1.43 eV higher.", "Holes, whose edge lies at the zone-boundary point k = (0, 0, 0.5): 9.60 mₑ along b, 16.2 along c and 180 normal to the bc plane, with a harmonic mean of 17.5. Their density-of-states mass, that of one band with both spins which would hold as many carriers as all their valleys do, is 8.80 mₑ. At the edge's own wavevector, the next band of its spin lies 0.12 eV lower. Among the states within 0.1 eV of the edge, that vertical distance falls to zero. The other spin's edge lies about 0.29 eV lower.", "HSE06 puts the conduction bottom at Γ, so the electrons' masses may differ from these.", "HSE06 puts the valence top at zone-boundary point k = (0.5, 0, −0.5), so the holes' masses may differ from these.", "The conduction bottom is probably gadolinium's empty 4f level, as it chiefly was in 161 of the 162 similar crystals with such heavy electrons whose edges we analysed. The electrons' masses then depend strongly on where that level falls, and in one repeat a second code's was nearly three times as heavy.", "A check of the slopes at some points suggests that the interpolation makes the electrons about 12% too heavy.", "The remaining notes are on the crystal's structure and ground state.", "The magnetic order is undecided, since the lowest states are too close to rank with confidence.", "The gap depends on the order: in r²SCAN and on the same k-points, another state, with opposed spins and no net moment, has a gap that is 0.07 eV wider."], "on_the_method": {"known_error": "We have no test on magnets or on bands as narrow as its electrons' and holes', whose masses depend strongly on the functional, and whose real carriers often hop as small polarons."}}, "run_times": {"this_property": ["r²SCAN single point with band energies, 5 runs (18 atoms, 150 k-points, spin-polarised): from 16 s (bands at 77 k-points) to 37 s (bands at 320 k-points) on 16 vCPUs, summing to 2.3 min.", "BoltzTraP2, band interpolation and Boltzmann transport (18 atoms, 33 bands, 119 irreducible k-points): 10 s on 4 vCPUs (AMD EPYC).", "Together these used 37 vCPU-minutes."]}}